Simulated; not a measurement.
{"formula": "RbInAs", "space_group": "C2/m", "property": "effective masses", "method": {"name": "r²SCAN+rVV10 without spin–orbit coupling or phonons, as the bare bands' conductivity masses, averaged over each edge's carriers at 300 K", "program": "The DFT code and BoltzTraP2 26.3.1", "known_error": "In our tests against HSE06 with spin–orbit coupling, r²SCAN's mean masses were 8% off for the electrons of 12 semiconductors and 13% off for the holes of nine, which were mostly too light."}, "notes": ["A carrier's mass is the harmonic mean over directions.", "The distance to the next band is the least at one k-point, among the states within 0.1 eV of the edge.", "Coordinates of k are in the reciprocal axes of the conventional cell."], "caution": "The crystal's structure or ground state is in some doubt; see the notes after the results.", "structure": {"cell": {"a": 11.348, "b": 4.367, "c": 8.016, "beta": 100.26}, "sites": [["Rb", "4i", 0.1182, 0, 0.3326], ["In", "4i", 0.3791, 0, 0.0455], ["As", "4i", 0.1826, 0, 0.7855]], "relaxed_in": "r²SCAN+rVV10", "starting_structure": "a guess, made by putting other elements into another crystal's structure, and relaxing or resizing it with learned potentials"}, "values": {"electron_mass_mₑ": 0.27, "electron_masses_by_direction_mₑ": {"along b": 0.17, "at 3° from [10−1]": 0.29, "at 23° from [101]": 0.66}, "electron_density_of_states_mass_mₑ": 0.54, "effective_density_of_conduction_states_at_300_K_per_cm3": 9.9e+18, "conduction_bottom_at": "near k = (0.58, 0, −0.17)", "distance_to_the_next_conduction_band_eV": 0.92, "hole_mass_mₑ": 0.94, "hole_masses_by_direction_mₑ": {"at 10° from a": 0.43, "along b": 2.0, "at 10° from the normal to the ab plane": 2.7}, "hole_density_of_states_mass_mₑ": 1.7, "effective_density_of_valence_states_at_300_K_per_cm3": 5.7e+19, "valence_top_at": "near k = (1, 0.04, 0)", "distance_to_the_next_valence_band_eV": 0.51}, "ground_state": {"method": "r²SCAN+rVV10", "program": "dft", "energy_above_hull_meV_per_atom": 0, "magnetic_order": "none"}, "notes_on_the_results": {"notes": ["The remaining notes are on the crystal's structure and ground state.", "At its size, the gap in r²SCAN+rVV10 is typically 20 to 40% too narrow, by our tests, and can be under half the real one."]}, "run_times": {"this_property": ["r²SCAN+rVV10 single point with band energies, 2 runs (6 atoms, 120 k-points): 9 s (bands at 2 k-points) and 18 s (bands at 86 k-points) on 4 vCPUs (Intel Xeon).", "r²SCAN+rVV10 single point with band energies, 4 runs (6 atoms, 120 k-points): from 6 s (bands at 320 k-points) to 8 s (bands at 286 k-points) on 16 vCPUs (AMD EPYC), summing to 28 s.", "BoltzTraP2, band interpolation and Boltzmann transport (6 atoms, 2 bands, 582 irreducible k-points): 7 s on 4 vCPUs (AMD EPYC).", "Together these used 9.7 vCPU-minutes."]}}